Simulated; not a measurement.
{"title": "Diffusion of Rh through orthorhombic MoN, as an interstitial", "series": ["Guests in orthorhombic MoN, between the sites", "Rh in conducting nitrides, between the sites"], "method": "Plane-wave PAW DFT in our DFT code, in a neutral periodic cell of the ideal crystal, of fixed size, at 0 K, with no zero-point energy or spin–orbit coupling. The learned potential PET-OMat-S 1.0 proposed starting structures, and gives none of the values. r²SCAN relaxed them with quicker settings: a 2×2×2 k-mesh, a smearing of 0.2 eV, coarser grids, larger cores for a host's late metals, and plane waves that fade out around 390 eV. r²SCAN's energies are single points at those structures, on a 7×7×6 mesh (interpolated from a coarser one) with that cutoff at 510 eV and a search for lower electronic and magnetic states, and are extrapolated from a smearing of 0.1 eV to none. PBEsol, RPBE and optB86b-vdW gave single points on the coarse mesh, with spin only where r²SCAN has moments and with those structures stretched to each one's own lattice, and take r²SCAN's correction for the mesh.", "search": "The potential found 25 forms and tried 78 paths between them. r²SCAN then made 24 relaxations, screened the saddles that could matter by single points, and made 15 climbing-image elastic bands, from bent starts. No saddle's vibrations were calculated. The search lets the guest push out a host atom that stays near, but adds no other defect to the ideal crystal. This is diffusion through the perfect lattice, while in a real film grain boundaries are often much faster.", "definitions": "The migration barrier is the highest saddle of the lowest path found on which the guest can travel without end, over the defect's lowest form. The highest saddle over the guest's own element is the solution energy plus the barrier. The guest comes from face-centred cubic Rh. A relaxation volume is by how much the defect would swell the crystal at a fixed shape (which the bulk modulus also assumes), and directions are on the conventional cell's three axes.", "known_errors": "Interstitials' barriers in compounds haven't been checked against measurements. In tests, a final mesh 1.6 times as dense moved 9 barriers by 0.01 eV on average (0.4% of their size, and 0.03 eV at most), and 21 vacancies' formation energies by 0.03 eV on average (1.4% of their size, and 0.13 eV at most). Cells of twice the size moved 14 barriers by 0.09 eV on average (3.0% of their size, and 0.39 eV at most), and 12 vacancies' formation energies by 0.07 eV on average (2.3% of their size, and 0.29 eV at most). VASP in our DFT code's place moved 7 barriers by 0.01 eV on average (0.3% of their size, and 0.02 eV at most), and 4 vacancies' formation energies by 0.01 eV on average (0.3% of their size, and 0.02 eV at most). The search can miss a lower path or form. Of 53 routes that a test searched again, twice as hard and with other potentials, 4 ended with a saddle or a resting form over 0.1 eV lower, and 2 with one that much higher, by up to 23% of the barrier. ", "doubts": ["Some of these results are doubtful; see the notes after them."], "host": {"name": "orthorhombic MoN", "structure": "MnP type, a distortion of the NiAs stacking, as a model of the hexagonal δ phase, which is unstable at 0 K in r²SCAN", "space_group": "Pnma (62)", "r²SCAN lattice constants, Å": [5.619, 2.854, 5.016], "r²SCAN bulk modulus, GPa": 355, "supercell": "96 sites, at least 10.24 Å from their images", "formation energy, eV per atom": {"r²SCAN": -0.51, "PBEsol": -0.61, "RPBE": -0.22, "optB86b-vdW": -0.59}, "r²SCAN mean Bader charges, e": {"Mo": 1.48, "N": -1.48}, "r²SCAN chemical potentials, in eV from the pure elements'": {"Mo-rich": {"Mo": 0.0, "N": -1.03}, "N-rich": {"Mo": -1.03, "N": 0.0}}}, "values": {"migration barrier, eV": {"r²SCAN": 1.81, "PBEsol": 2.16, "RPBE": 1.78, "optB86b-vdW": 1.95}, "solution energy, eV": {"r²SCAN": 7.6, "PBEsol": 7.18, "RPBE": 6.93, "optB86b-vdW": 7.19}, "highest saddle over the guest's own element, eV": {"r²SCAN": 9.41, "PBEsol": 9.35, "RPBE": 8.71, "optB86b-vdW": 9.14}, "directions": "That barrier is for travel along [0 1 0] or any equivalent.", "migration barrier in all three dimensions, eV": {"r²SCAN": 2.11, "PBEsol": 2.52, "RPBE": 2.08, "optB86b-vdW": 2.28}, "agreement": "r²SCAN, PBEsol, RPBE and optB86b-vdW put the migration barrier from 1.78 to 2.16 eV, a spread of 21% of r²SCAN's value."}, "rates": {"about": "Each is log₁₀ of a rate in s⁻¹, as ν exp(−E/kT) with that functional's energy. ν is 3.4 THz, the frequency in a sine-shaped well of the limiting hop's r²SCAN height, length and mass. That leaves out the entropy and the number of equivalent hops, which can add two or more decades, and an error of 0.1 eV is 0.75 decades at 400 °C.", "one interstitial's passages over the highest saddle": {"100 °C": {"r²SCAN": -11.9, "PBEsol": -16.7, "RPBE": -11.5, "optB86b-vdW": -13.8}, "400 °C": {"r²SCAN": -1.0, "PBEsol": -3.7, "RPBE": -0.8, "optB86b-vdW": -2.0}, "800 °C": {"r²SCAN": 4.0, "PBEsol": 2.4, "RPBE": 4.2, "optB86b-vdW": 3.4}}}, "the lowest form, in r²SCAN": {"form": "The guest lies off the sites, 1.62 Å from the nearest.", "guest's nearest atoms' distances, Å": {"N": [1.91, 1.93, 1.94], "Mo": [2.42, 2.45, 2.46, 2.47, 2.47]}, "guest's Bader charge, e": 0.12, "guest's Bader volume, Å³": 10.9, "guest's moment, μB": 0.0, "relaxation volume, Å³": 20.3, "atoms around the guest (x y z from it, Å)": "N 0.04 1.56 -1.09; N -0.18 -0.14 1.91; N 0.12 -1.71 -0.91; Mo -1.55 1.63 0.91; Mo 1.57 1.59 1.01; Mo -1.52 -0.05 -1.93; Mo 1.52 -1.69 0.97; Mo -1.53 -1.70 0.91; Mo 1.52 -0.06 -1.98; N 2.74 -0.05 -0.04; N -2.89 -0.04 -0.05; N -0.06 2.81 1.70; N -0.07 -2.94 1.70; N 0.00 -0.06 -3.45"}, "the highest saddle, in r²SCAN": {"on a hop in which": "the guest moves 1.53 Å, an atom of N moves 1.43 Å and an atom of Mo moves 1.03 Å", "guest's nearest atoms' distances, Å": {"N": [1.83], "Mo": [2.21, 2.22]}, "guest's Bader charge, e": -0.1, "guest's Bader volume, Å³": 13.0, "guest's moment, μB": 0.0, "relaxation volume, Å³": 22.8, "atoms around the guest (x y z from it, Å)": "N -1.75 -0.48 0.19; Mo 1.02 1.22 1.55; Mo 0.97 -0.64 -1.89; N 2.19 0.99 -0.63; Mo 0.89 -1.96 1.26; N -0.50 2.47 0.26; N -0.60 0.97 -2.34; Mo -2.06 1.23 1.16; Mo -2.07 -0.38 -1.71; N 2.17 -1.89 -0.60; N -0.64 1.04 2.79; Mo 0.81 2.49 -1.57; N -0.69 -1.87 -2.32; N 2.33 -0.42 1.97; Mo -2.03 -2.07 1.17; N -0.48 -3.21 0.21; N -0.63 -1.85 2.75; Mo -2.00 2.39 -1.31"}, "path": {"about": "Energies here are r²SCAN's with the quicker settings, over form A, which is the lowest with the final ones. These hops can be repeated without end, and each round advances the guest by 2.85 Å along [0 1 0] on average.", "forms": {"A": {"energy, eV": 0.0, "form": "The guest lies off the sites, 1.62 Å from the nearest."}, "B": {"energy, eV": 0.88, "form": "The guest lies off the sites, 1.06 Å from the nearest. Empty or shared site: Mo (1.1 Å from the guest). An atom of Mo (2.2 Å from the guest) lies off the sites, 1.94 Å from an atom of N."}, "C": {"energy, eV": 1.34, "form": "The guest is on a site of N, 0.35 Å from its centre. An atom of N lies off the sites, 1.83 Å from the guest."}}, "hops": [{"from": "A", "to": "B", "in which": "the guest moves 1.31 Å", "top, eV": 1.19}, {"from": "B", "to": "C", "in which": "the guest moves 1.53 Å, an atom of N moves 1.43 Å and an atom of Mo moves 1.03 Å", "top, eV": 1.75}, {"from": "C", "to": "B", "in which": "the guest moves 1.53 Å, an atom of N moves 1.43 Å and an atom of Mo moves 1.03 Å", "top, eV": 1.75}, {"from": "B", "to": "A", "in which": "the guest moves 1.31 Å", "top, eV": 1.19}]}, "notes_on_the_results": {"doubts": ["With the quicker settings the perfect supercell distorts by itself, and gains 0.07 eV. Its defects may distort it differently, so their energies are uncertain by about that much."]}, "run_times": ["r²SCAN relaxation of the perfect supercell, in our DFT code (96 atoms): 48 s on 16 vCPUs (AMD EPYC).", "r²SCAN single points at the full cutoff, on the fine mesh with a search for lower electronic states, and on the coarse mesh, in our DFT code (96 atoms): 607 s on 16 vCPUs (AMD EPYC).", "single points in PBEsol, RPBE, optB86b-vdW, in our DFT code (96 atoms): 63 s on 8 vCPUs (AMD EPYC).", "relaxations of a reference crystal or molecule in each functional, in our DFT code, 8 runs (1 to 8 atoms): 6 to 66 s each on 8 vCPUs (AMD EPYC).", "a search for forms and paths with the learned potential PET-OMat-S 1.0, which only proposes structures (97 atoms): 1,078 s on 8 vCPUs (AMD EPYC).", "a stretch of the search for the lowest path, which is many r²SCAN relaxations and elastic bands, in our DFT code (97 atoms): 450 s on one H100.", "r²SCAN single points at the full cutoff, on the fine mesh with a search for lower electronic states, and on the coarse mesh, in our DFT code, 4 runs (97 atoms): 30 to 37 s each on one H100.", "single points in PBEsol, RPBE, optB86b-vdW, in our DFT code (97 atoms): 23 s on one H100."]}